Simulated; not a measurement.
{"reaction": "Hf(N(CH3)2)3Cp + AlH3 → HfH(N(CH3)2)3 + AlH2Cp", "what": "Exchange of ligands in the gas: Cp on Hf changes places with H on the Al of AlH3.", "abbreviations": {"Cp": "cyclopentadienyl, C5H5"}, "about": "One reaction of two uncharged molecules in the gas. The first is a precursor for atomic layer or chemical vapour deposition, a fragment of one or the product of its earlier exchanges, and the other a co-reactant, etchant, by-product or radical that it may meet. Such reactions run where doses overlap, and are only analogues of those on a surface. The reaction was listed by rule, so the same pair may react faster in another way, and its molecules may never have been made. Each is taken as a monomer, though some, such as BH3 and many of Al's, dimerise. Formulas show which atoms are joined, and no multiple bonds.", "method": {"program": "PySCF 2.15.1, in Gaussian basis sets with density fitting. Elements beyond Kr have scalar-relativistic core potentials, and lighter ones no relativity.", "search": "The learned potential OrbMol-v2 searched each molecule's shapes, conformers and spins. It sought the path from random guesses with the bonds half made, and by drawing the free molecules together, and followed each saddle down on both sides. Isomers of one complex are taken to interconvert freely.", "structures": "The lowest few forms of each molecule and the lowest path's saddles were relaxed in ωB97X-D3(BJ), in def2-TZVP with def2-SVP on C and H. So were that path's intermediates, and the reactants' complex and the deepest one where the potential binds them by over 34 kJ/mol, in one whole spin. That functional also gave the harmonic vibrations (by finite differences), the dipoles, the Mayer bond orders and the Hirshfeld charges, whose free atoms are spherical, spin-restricted Hartree–Fock ones.", "energies": "Single points on those structures in def2-TZVPD, with no counterpoise correction. ωB97M-V is the main method, and each molecule has the spin that is lowest in it. Open shells are unrestricted, and so is a singlet saddle, pair's complex or molecule with a partly filled d shell, where ωB97X-D3(BJ) finds that lower. Those states were tested for stability only in that functional, from which the others start. The d⁰ molecules of Cr, Ru and Os were tested too, unless a doubt says otherwise, but are taken as open shells only where all four functionals prefer that by 8 kJ/mol or more, since exact exchange favours it. Other singlet molecules are restricted and untested. r²SCAN has no exact exchange, and usually puts barriers too low. Spin–orbit coupling is left out, but for the levels of free O, OH and halogen atoms, which are from separate first-order PBE0 runs in our DFT code.", "thermal_terms": "Ideal gases at 1 bar, of rigid rotors with unscaled harmonic vibrations, each in one conformer. The entropy of modes under about 100 cm⁻¹ is damped by Grimme's formula. All the methods share these terms.", "rates": "Transition-state theory from the free reactants over each saddle, with Eckart's tunnelling. That is in series with their meeting, as hard spheres 5 Å across, and with the products' parting, by detailed balance with such a meeting (or for a single product, with its falling apart at kT/h). They're forward rates, in the limit of high pressure, with any complex in a steady state. An error of 10 kJ/mol changes one eightfold at 300 °C. The shared entropies' error can be tenfold too, and isn't in the spread."}, "known_errors": ["Against measurements on small molecules, ωB97M-V missed three of our five marks. Its reaction enthalpies are off by 7 kJ/mol on average (8%) in 27 cases with no transition metal, which passed, and by 20 (24%) in 14 with one, which missed. Its 16 rates of abstraction are off threefold on average, which passed. Its 12 other rates are off twentyfold, and their changes between like cases by 106%, which missed. The worst are its only two of transition metals: Ti(NMe2)4 with NH3 is ten million times too slow, for no known reason, and Fe(CO)4 with H2, which changes spin, 20,000 times too fast. Its 20 activation energies are off by 7 kJ/mol (42%), which missed. In that order CCSD(T), which lacks that Ti case, is off by 6%, 16%, elevenfold, eightfold and 21%. Four more cases have no calculated rate. Nearly all the rates are of silanes and germanes, and none is of Mo, W, Ru, Rh or Ir, nor of an exchange between centres, a silylation, an addition to an oxo or a transfer of O.", "In 47 random cases with a rate, most of them small, a separate search from other random starts gave one over ten times higher in 1 (2%), by 300,000 times, and over ten times lower in 2.", "DFT refines only the potential's lowest saddle for a stage, unless that fails. "], "molecules": {"Hf(N(CH3)2)3Cp": {"spin": "singlet", "reacting_bonds": ["Hf–C 2.51 Å, order 0.35; summed over that group's 5 donor atoms, 1.60"], "charges_e": ["Hf +0.63"], "dipole_D": 0.23, "symmetry_number": 1}, "AlH3": {"spin": "singlet", "reacting_bonds": ["Al–H 1.59 Å, order 0.95"], "charges_e": ["Al +0.49"], "dipole_D": 0.0, "symmetry_number": 6}, "HfH(N(CH3)2)3": {"spin": "singlet", "reacting_bonds": ["Hf–H 1.90 Å, order 0.98"], "charges_e": ["Hf +0.61"], "dipole_D": 2.07, "symmetry_number": 3}, "AlH2Cp": {"spin": "singlet", "reacting_bonds": ["Al–C 2.23 Å, order 0.35; summed over that group's 5 donor atoms, 1.88"], "charges_e": ["Al +0.40"], "dipole_D": 1.88, "symmetry_number": 1}}, "reaction_enthalpy_at_298_K_kJ_mol": {"ωB97M-V": 88.5, "PW6B95-D3(BJ)": 83.0, "PBE0-D3(BJ)": 78.4, "r²SCAN-D4": 77.7, "range": "10.8 kJ/mol, 13% of their mean size", "signs": "agree"}, "of_which_zero_point_kJ_mol": 1.2, "reaction_entropy_at_298_K_J_mol_K": 39.9, "ωB97M-V_reaction_free_energy_at_1_bar_kJ_mol": {"100 °C": 73.6, "200 °C": 69.6, "300 °C": 65.6, "400 °C": 61.7}, "paths": [{"whole_spin": "singlet", "tries": 124, "path": "The lowest found. A lower one may exist.", "stages": [{"saddle_between": "the reactants' complex and an intermediate with both the old and the new bonds, by descents on the potential, whose saddle is like this one", "imaginary_mode_cm-1": "68i", "enthalpy_over_the_free_reactants_at_298_K_kJ_mol": {"ωB97M-V": -10.8, "PW6B95-D3(BJ)": -18.4, "PBE0-D3(BJ)": -23.3, "r²SCAN-D4": -27.7, "range": "16.9 kJ/mol, 84% of their mean size", "signs": "agree"}, "of_which_zero_point_kJ_mol": 10.2, "entropy_at_298_K_J_mol_K": -166.0, "parting": ["Hf–C 2.52 Å, order 0.34; summed over that group's 5 donor atoms, 0.94", "Al–H 1.61 Å, order 0.63"], "forming": ["Hf–H 2.15 Å, order 0.31", "Al–C 2.19 Å, order 0.43; summed over that group's 5 donor atoms, 0.53"], "other_bonds_between_the_two": ["Hf–Al 3.26 Å, order 0.20"], "charge_on_the_first_reactants_atoms_e": 0.18, "structure_Å": "Hf 0.00 0.00 0.00; C 2.34 -1.77 1.06; H 2.48 -1.92 2.14; H 1.65 -2.55 0.70; H 3.32 -1.95 0.57; N 1.83 -0.46 0.76; C 2.70 0.61 1.21; H 2.28 1.60 0.93; H 3.70 0.55 0.75; H 2.82 0.60 2.31; C 2.00 1.19 -2.19; H 2.76 0.78 -1.50; H 2.15 0.71 -3.18; H 2.21 2.27 -2.33; N 0.67 0.95 -1.68; C -0.35 1.42 -2.59; H -0.24 0.97 -3.60; H -1.36 1.13 -2.24; H -0.34 2.52 -2.71; C -2.09 -2.30 -0.46; H -1.84 -3.37 -0.36; H -2.97 -2.23 -1.13; H -2.41 -1.94 0.53; N -0.97 -1.53 -0.97; C -0.61 -1.98 -2.30; H -1.44 -1.85 -3.02; H -0.33 -3.05 -2.30; H 0.26 -1.41 -2.68; C -2.15 1.50 0.55; H -2.74 1.48 -0.36; C -0.91 2.22 0.76; H -0.42 2.86 0.03; C -0.50 2.00 2.07; H 0.39 2.41 2.55; C -1.48 1.17 2.72; H -1.62 1.14 3.81; C -2.50 0.89 1.76; H -3.39 0.28 1.94; Al -0.63 -0.81 3.09; H -0.53 -1.35 1.58; H 0.75 -0.55 3.84; H -1.82 -1.55 3.85"}, {"no_barrier": "On the potential the free products can fall together into an intermediate with both the old and the new bonds with no barrier. ωB97X-D3(BJ) single points at 21 places on that approach, from +8 to -146 kJ/mol over those molecules in their lowest spins, show none over 4 kJ/mol, though one between two of them wouldn't show, and that functional and basis tend to bind more than ωB97M-V does."}], "lowest_complexes_found": [{"what": "the reactants' complex", "enthalpy_over_the_free_reactants_at_298_K_kJ_mol": {"ωB97M-V": -163.5, "PW6B95-D3(BJ)": -170.1, "PBE0-D3(BJ)": -164.2, "r²SCAN-D4": -163.0, "range": "7.1 kJ/mol, 4% of their mean size", "signs": "agree"}, "entropy_at_298_K_J_mol_K": -191.4, "parting": ["Hf–C 2.49 Å, order 0.40; summed over that group's 5 donor atoms, 1.81", "Al–H 1.66 Å, order 0.58"], "forming": ["Hf–H 2.11 Å, order 0.36", "Al–C 3.43 Å, order 0.00"], "other_bonds_between_the_two": ["Hf–Al 3.03 Å, order 0.21", "N–Al 1.92 Å, order 0.66"], "charge_on_the_first_reactants_atoms_e": 0.17}, {"what": "an intermediate with both the old and the new bonds", "enthalpy_over_the_free_reactants_at_298_K_kJ_mol": {"ωB97M-V": -22.1, "PW6B95-D3(BJ)": -28.0, "PBE0-D3(BJ)": -34.2, "r²SCAN-D4": -38.8, "range": "16.7 kJ/mol, 54% of their mean size", "signs": "agree"}, "entropy_at_298_K_J_mol_K": -155.5, "parting": ["Hf–C 2.56 Å, order 0.31; summed over that group's 5 donor atoms, 0.79", "Al–H 1.62 Å, order 0.58"], "forming": ["Hf–H 2.08 Å, order 0.35", "Al–C 2.15 Å, order 0.50; summed over that group's 5 donor atoms, 0.68"], "other_bonds_between_the_two": ["Hf–Al 3.49 Å, order 0.20"], "charge_on_the_first_reactants_atoms_e": 0.18}]}], "rates": {"°C": [100, 200, 300, 400], "log10_rate_constant_cm3_per_molecule_and_s": {"ωB97M-V": [-19.9, -17.2, -15.5, -14.4], "PW6B95-D3(BJ)": [-19.1, -16.6, -15.0, -13.9], "PBE0-D3(BJ)": [-18.5, -16.1, -14.6, -13.6], "r²SCAN-D4": [-18.4, -16.0, -14.5, -13.5], "range": [1.5, 1.2, 1.0, 0.9]}, "ωB97M-V_log10_chance_per_collision": [-10.5, -7.9, -6.2, -5.1], "ωB97M-V_limited_at_300_°C_by": "the products' parting, so this is only a ceiling, and the need to line up can make the real rate far lower", "ωB97M-V_tunnelling_factor_at_the_highest_saddle": [1.0, 1.0, 1.0, 1.0]}, "doubts": ["Some of these results are doubtful; see the notes after them."], "notes_on_the_results": {"doubts": ["Its highest saddle lies below the free reactants in electronic energy, where transition-state theory overstates the rate. No barrier was sought on the way into the complex before it.", "At 100 °C and 1 bar a complex's free energy in ωB97M-V is 93 kJ/mol under both the free reactants' and the products'. So once collisions have cooled it the pair can be held there, and the products may come far more slowly than this rate, which counts only free reactants."]}, "run_times": ["search over shapes, conformers and spins, with the learned potential OrbMol-v2, 2 runs (29 to 38 atoms): 142 to 230 s each on 16 vCPUs (AMD EPYC).", "ωB97X-D3(BJ) relaxations and vibrations, and single points in four functionals, in PySCF, 2 runs (29 to 38 atoms): 1,679 to 7,710 s each on 16 vCPUs (AMD EPYC).", "search over shapes, conformers and spins, with the learned potential OrbMol-v2, 2 runs (4 to 13 atoms): 13 to 33 s each on 4 vCPUs (Intel Xeon).", "ωB97X-D3(BJ) relaxations and vibrations, and single points in four functionals, in PySCF, 2 runs (4 to 13 atoms): 15 to 369 s each on 4 vCPUs (AMD EPYC, Intel Xeon).", "search for a reaction's path, with the learned potential OrbMol-v2 (42 atoms): 3,454 s on 16 vCPUs (AMD EPYC).", "ωB97X-D3(BJ) saddle search and vibrations, and single points in four functionals, in PySCF (42 atoms): 8,716 s on 32 vCPUs (AMD EPYC).", "ωB97X-D3(BJ) single points along a path, in PySCF (42 atoms): 761 s on 32 vCPUs (AMD EPYC).", "ωB97X-D3(BJ) relaxation of a complex, its vibrations, and single points in four functionals, in PySCF, 2 runs (42 atoms): 10,208 to 13,700 s each on 32 vCPUs (AMD EPYC)."]}